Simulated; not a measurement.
{"property": "nucleation of a metal on a surface: a small cluster, flat against heaped", "metal": "Au", "atoms": 5, "substrate": "bare Si(100), with buckled dimers (p(2×2))", "series": ["Au clusters on bare Si(100), with buckled dimers (p(2×2)), by the number of atoms", "Clusters of 5 atoms on bare Si(100), with buckled dimers (p(2×2)), by the metal", "Clusters of 5 Au atoms, by the substrate"], "slab": "The slab was cut from the bulk crystal, with 7 atomic layers and an H-capped back. The lowest 2 layers and their H are held. Its cell has 72 atoms. The p(2×2) buckling stands in for the real face's closely related c(4×2).", "method": "Plane-wave PAW DFT, with a dipole correction, a 2×2 k-mesh shifted off Γ and 0.03 eV of Gaussian smearing, from which the energies are extrapolated to none. r²SCAN+rVV10 (cutoff 510 eV) chose the structures. PBEsol (510 eV) and rev-vdW-DF2 (510 eV) relaxed those again wherever they give a value, with no wider search. All are on r²SCAN+rVV10's lattice. In the DFT code each final energy had a search for lower electronic states with collinear spins, which doesn't try every magnetic order. There is no spin–orbit, zero-point or thermal term, and no vibrations were calculated. The free atom is in each method's lowest state, which needn't be the real atom's.", "search": "The learned potentials PET-MAD-S v1.6.0 and PET-OMat-S v1.0.0 (with D3) and a third one relaxed 470 random, grown and altered starts, and any that split or came within 4.3 Å of its periodic image was dropped. r²SCAN+rVV10 at 450 eV on a 1×1 k-mesh shifted off Γ began to relax 25 of their low structures, and went on with 7, of which 3 had the full settings. A potential also chose some of the relaxations' steps, but every structure here ends on DFT's own forces (at most 0.06 eV/Å, or 0.08 in the other relaxed methods).", "definitions": "A cluster is heaped if an atom sits on top of others, or stands over 1.2 Å above one and clearly further from the slab, so an upright one counts. Any other is called flat, and can be tilted, puckered or even three-dimensional. Either may be a saddle. One under which a bond of the slab has parted counts apart, as reacted. Reactions, alloying and defects weren't searched for. But for their difference, the energies are of the lower of flat and heaped, and a positive binding is a gain.", "known_errors": "This method missed our own marks against measurements. In r²SCAN+rVV10, dimers' binding on metals had a median error of 47% (0.09 eV; always guessing the measured median gives 34%), too strong in 6 of 14, with the right sign in 10 of 11 changes over 0.1 eV. Lone atoms' binding, nearly all on metals, had a median error of 26% (0.53 eV; always guessing the measured median gives 15%), too strong in 21 of 26, with the right sign in 48 of 62 changes over 0.1 eV. Whether the flat cluster of six is the lower gave the observed wetting in 50 of 59 pairs, and wrongly said 'wets' in 9 and 'does not wet' in 0, while guessing that metals alone are wetted gets 50. No nitride, silica or passivated face was among these. A search of twice the effort from another seed, on 25 random pairs of this sort, ended over 0.1 eV lower for 8 of 129 structures and as much higher for 1 (by at most 1.2 eV, or 11% of that one's binding against free atoms). It found 6 forms that the first hadn't, and missed 3. With a denser mesh (and a metal one layer thicker) or a wider sheet, the binding per atom of 12 clusters of four against free atoms moved by at most 0.09 eV (2%). Heaped less flat moved by at most 0.11 eV (10% of its mean size), but for one case whose new search missed the lowest heap, by 2.0 eV.", "doubts": ["Some of these results are doubtful; see the notes after them."], "energies_eV": {"heaped less flat, for the whole cluster (positive if flat is lower)": {"r²SCAN+rVV10": 0.73, "PBEsol": 1.21, "rev-vdW-DF2": 0.88}, "binding per atom, against lone adatoms": {"r²SCAN+rVV10": 0.08, "PBEsol": 0.19, "rev-vdW-DF2": 0.12}, "binding of the last atom, against a lone adatom": {"r²SCAN+rVV10": 0.48, "PBEsol": 0.54, "rev-vdW-DF2": 0.49}, "energy per atom over the bulk metal": {"r²SCAN+rVV10": -0.01, "PBEsol": -0.05, "rev-vdW-DF2": -0.08}, "binding per atom, against free atoms": {"r²SCAN+rVV10": 3.83, "PBEsol": 3.78, "rev-vdW-DF2": 3.45}, "binding against two clusters, of 3 and 2 atoms": {"r²SCAN+rVV10": 0.23, "PBEsol": 0.79, "rev-vdW-DF2": 0.55}}, "agreement_on_the_sign": {"heaped less flat, for the whole cluster (positive if flat is lower)": "all 3 methods agree", "binding per atom, against lone adatoms": "all 3 methods agree"}, "structures_in_r²SCAN+rVV10": {"surface_cell_ang": [[10.87, 0.0], [0.0, 10.87]], "flat": {"shape": "planar", "raised_atoms": 0, "distances_between_neighbours_ang": [2.7, 2.72, 2.74, 2.75, 2.91, 3.42], "each_atom's_nearest_in_the_slab_ang": ["Si 2.44, Si 2.57", "Si 2.39, Si 2.69, Si 2.74", "Si 2.36", "Si 2.33", "Si 2.42, Si 2.60, Si 2.65"], "heights_over_the_clean_slab's_highest_atom_but_H_ang": [0.76, 0.91, 1.27, 1.26, 0.94], "largest_move_of_a_slab_atom_but_H_ang": 0.86, "bader_charge_e": -2.13, "atoms'_Hirshfeld_moments_muB": [0.0, 0.0, 0.0, 0.0, 0.0], "moment_of_the_cell_muB": 1.0, "highest_filled_and_lowest_empty_level_on_the_mesh_from_the_vacuum_eV": [-5.34, -4.83], "binding_within_the_cluster_lifted_off_and_frozen_eV": 7.64, "binding_of_that_frozen_cluster_to_the_slab_eV": 11.5, "distance_to_its_periodic_image_ang": 6.2, "atoms_from_its_middle_ang": ["Au -2.53 -2.92 -0.27", "Au -1.83 -0.30 -0.12", "Au 0.84 -0.45 0.24", "Au 3.06 1.43 0.24", "Au 0.46 2.25 -0.09"], "nearest_slab_atoms_ang": ["Si 4.71 0.54 -1.15", "Si 1.83 -1.95 -1.29", "Si -1.74 1.67 -1.46", "Si 0.77 4.41 -1.13", "Si -0.99 -4.59 -1.16", "Si -4.23 -1.18 -1.10", "Si 0.07 2.64 -2.63", "Si -2.72 -0.18 -2.65", "Si 2.98 -0.32 -2.54"]}, "heaped": {"shape": "three-dimensional", "raised_atoms": 1, "distances_between_neighbours_ang": [2.73, 2.75, 2.75, 2.75, 2.81, 2.83, 2.83, 2.84], "each_atom's_nearest_in_the_slab_ang": ["Si 2.30", "Si 2.30", "Si 4.95", "Si 2.29", "Si 2.30"], "heights_over_the_clean_slab's_highest_atom_but_H_ang": [1.71, 1.69, 3.58, 1.73, 1.69], "largest_move_of_a_slab_atom_but_H_ang": 0.63, "bader_charge_e": -2.25, "atoms'_Hirshfeld_moments_muB": [0.0, 0.0, 0.0, 0.0, 0.0], "moment_of_the_cell_muB": 1.0, "highest_filled_and_lowest_empty_level_on_the_mesh_from_the_vacuum_eV": [-5.05, -4.48], "binding_within_the_cluster_lifted_off_and_frozen_eV": 8.18, "binding_of_that_frozen_cluster_to_the_slab_eV": 10.23, "distance_to_its_periodic_image_ang": 6.9, "atoms_from_its_middle_ang": ["Au 0.03 2.00 -0.37", "Au -0.02 -2.00 -0.39", "Au 0.00 -0.01 1.50", "Au -2.00 0.02 -0.36", "Au 1.99 -0.01 -0.39"], "nearest_slab_atoms_ang": ["Si -3.11 0.39 -2.32", "Si 3.18 -0.51 -2.29", "Si -0.45 3.13 -2.31", "Si 0.47 -3.18 -2.30"]}}, "lone_adatom": {"binding_against_the_free_atom_eV": {"r²SCAN+rVV10": 3.75, "PBEsol": 3.59, "rev-vdW-DF2": 3.33}, "in_r²SCAN+rVV10": {"each_atom's_nearest_in_the_slab_ang": ["Si 2.40, Si 2.44"], "heights_over_the_clean_slab's_highest_atom_but_H_ang": [0.76], "largest_move_of_a_slab_atom_but_H_ang": 0.86, "bader_charge_e": -0.5, "atoms'_Hirshfeld_moments_muB": [0.0], "moment_of_the_cell_muB": 1.0, "highest_filled_and_lowest_empty_level_on_the_mesh_from_the_vacuum_eV": [-5.2, -4.73]}}, "free_atom's_unpaired_electrons": {"r²SCAN+rVV10": 1.0, "PBEsol": 1.0, "rev-vdW-DF2": 1.0, "HSE06+D3(BJ)": 1.0}, "bulk_metal_cohesive_energy_eV": {"r²SCAN+rVV10": 3.82, "PBEsol": 3.73, "rev-vdW-DF2": 3.37}, "clean_slab_in_r²SCAN+rVV10": {"band_edges_from_the_vacuum_on_a_2x2_mesh_through_Gamma_eV": [-5.36, -4.98]}, "other_runs": "Those of the lone adatom, the clean slab and the other references are in this pair's record of two atoms, and each smaller cluster's in its own.", "notes_on_the_results": {"doubts": ["Under the lone adatom, a slab atom over 4.5 Å away moved by 0.5 Å, so its energy may include a change of the surface itself.", "Under the heaped cluster of 4, a slab atom over 4.5 Å away moved by 0.5 Å, so its energy may include a change of the surface itself.", "With 3 and 4 Au a reacted structure lies lower in r²SCAN+rVV10, so the intact ones that the energies use are only metastable.", "The program questioned the state or energy of the lone adatom in HSE06+D3(BJ) (dispersion_reference_change) and the clean slab in HSE06+D3(BJ) (dispersion_reference_change)."]}, "run_times": ["relaxations with a learned potential, and not DFT, 5 runs (77 atoms): 1 to 30 s each on one shared H100.", "search for a cluster's structures on the learned potential PET-MAD-S v1.6.0 (77 atoms): 411 s on 8 vCPUs (Intel Xeon).", "search for a cluster's structures on the learned potential PET-OMat-S v1.0.0 (77 atoms): 244 s on 8 vCPUs (AMD EPYC).", "r²SCAN+rVV10 points of a first look at a cluster, in the DFT code, 14 runs (77 atoms): 62 to 183 s each on 8 vCPUs (AMD EPYC, AMD EPYC 9755, Intel Xeon).", "r²SCAN+rVV10 points of a first look at a cluster (first steps chosen on PET-MAD-S v1.6.0, corrected to them), in the DFT code, 7 runs (77 atoms): 75 to 196 s each on 8 vCPUs (AMD EPYC, Intel Xeon).", "r²SCAN+rVV10 points of a first look at a cluster (first steps chosen on PET-OMat-S v1.0.0, corrected to them), in the DFT code, 4 runs (77 atoms): 72 to 227 s each on 8 vCPUs (AMD EPYC, Intel Xeon).", "r²SCAN+rVV10 points that relax a cluster (first steps chosen on PET-MAD-S v1.6.0, corrected to them), in the DFT code, 4 runs (77 atoms): 255 to 439 s each on 8 vCPUs (AMD EPYC 9755, Intel Xeon).", "r²SCAN+rVV10 points that relax a cluster, in the DFT code (77 atoms): 66 s on 8 vCPUs (Intel Xeon).", "r²SCAN+rVV10 points that relax a cluster, with the search for lower states, in the DFT code, 2 runs (77 atoms): 192 to 366 s each on 16 vCPUs (AMD EPYC, Intel Xeon 6975P-C).", "r²SCAN+rVV10 points that relax a cluster, with the search for lower states (first steps chosen on PET-MAD-S v1.6.0, corrected to them), in the DFT code (77 atoms): 183 s on 16 vCPUs (AMD EPYC).", "PBEsol points that relax a cluster, with the search for lower states (first steps chosen on PET-MAD-S v1.6.0, corrected to them), in the DFT code (77 atoms): 279 s on 16 vCPUs (Intel Xeon).", "rev-vdW-DF2 points that relax a cluster, with the search for lower states (first steps chosen on PET-MAD-S v1.6.0, corrected to them), in the DFT code (77 atoms): 376 s on 16 vCPUs (Intel Xeon).", "r²SCAN+rVV10 single points of a cluster lifted off its slab, with the search for lower states, in the DFT code, 2 runs (5 atoms): 121 to 192 s each on 8 vCPUs (AMD EPYC 9755).", "PBEsol points that relax a cluster, with the search for lower states, in the DFT code (77 atoms): 239 s on 16 vCPUs (AMD EPYC 9755).", "rev-vdW-DF2 points that relax a cluster, with the search for lower states, in the DFT code (77 atoms): 151 s on 16 vCPUs (AMD EPYC)."]}